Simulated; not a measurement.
{"material": "P-3m1 Sc₂C(01-11) on F-43m TbNiSb(110)", "family": "metals on semiconductors and insulators", "design": {"substrate": "TbNiSb", "film": "Sc2C", "fit": 1}, "method": "One abrupt interface between two stoichiometric slabs in vacuum, at 0 K, with the film strained to the substrate. Indices are on the axes of each space group's standard setting. Each crystal was relaxed beforehand in r²SCAN+rVV10 in VASP. The learned potential PET-MAD ranked its faces and endings, and with D3 chose the arrangement, and but for magnetic metals and some other magnets set the film's thinning and inner displacements and each slab's far face, which DFT holds as they are. r²SCAN+rVV10 in our DFT code (PAW, 480 eV, dipole correction) relaxed up to 6 Å on each side of the interface, and the same atoms of each slab alone, for up to three pairs of endings. The values are those of the pair with the highest work of separation less the cost of its two cuts, which is the potential's less what the bare slabs gain in DFT. Band edges are those of the unstrained bulk crystals in HSE06, plus any spin–orbit shift from r²SCAN in VASP, lined up by the atoms' potentials in each slab's middle, and followed to the interface along any field there.", "check_against_measurements": {"summary": "The barriers were compared with published measurements on 249 pairs, whatever face was measured and with a pair's two barriers related by its measured gap, and were 0.45 eV off for electrons and 0.53 for holes (root mean square), with the largest misses on wide gaps. Their differences between two substrates under one metal beat predicting none, though for electrons only narrowly without the gaps of over 5 eV, but those between two metals on one substrate didn't: they were 0.44 eV off against 0.38, though 70% of those measured at 0.2 eV or more had the right sign. The works were compared with those of 62 pairs, mostly from liquid drops on ceramics or glass and then raised by 28% (the median by which the solid metals' calculated surface energies exceed their liquids' measured surface tensions), and were 0.76 J/m² too high on average, most of all on nitrides, SiC and diamond, and their differences were worse than predicting none (1.04 against 0.54 J/m²). The dipole is unchecked. Where two metals' barriers were calculated to differ by 0.65 eV or more, the measured difference was typically a third of that, so a ranking of metals is the calculation's, and may not hold in real contacts. The 25 electron barriers that were calculated at 0.6 eV or less, with 1.5 eV or more for holes, were 0.5 eV too low on average. About a fifth of the library was added after this comparison: most of its magnets, ordered alloys and semimetals, every crystal of over 24 atoms, and those with Pr, Nd or a noble gas. Eleven electron barriers with those metals, seven of them Cr's, were then 0.77 eV off, or 0.43 without Cr on BN, which was 2.2 eV too low. Three more were stopped unfinished.", "properties": {"electron barrier": {"bar": "missed, with an error in a change of substrate of 0.63 eV, against a bar of 0.40 and 1.31 for predicting no change", "least_change_taken_as_resolved": "0.65 eV"}, "hole barrier": {"bar": "missed, with an error in a change of substrate of 0.80 eV, against a bar of 0.40 and 1.71 for predicting no change", "least_change_taken_as_resolved": "0.8 eV"}}, "failed": {"a barrier's change between two metals on one substrate": "an error of 0.44 eV, against a bar of 0.40 and 0.38 for predicting no change", "work of separation": "an error in a change of 1.04 J/m², against a bar of 0.45 and 0.54 for predicting no change"}}, "known_limit": "Against measurements of liquid metals on crystals with a gap, this method's works of separation did worse than predicting no change. They are those of ideal, clean faces, and can be many times the measured ones, above all on diamond, SiC and nitrides. Where our DFT code holds a lanthanide's 4f shell in the core, it uses pslibrary's PAW files with an added f projector. That projector was set by agreement with VASP, so a repeat in VASP isn't wholly independent.", "warnings": ["The 4f electrons of Tb are held in the core, as for a trivalent atom, by pslibrary's PAW files with an added f projector that was set by agreement with VASP.", "Nothing tests how far the two crystals would react in time, or whether this interface could be grown. Other faces, endings or oxygen contents can give very different values."], "caution": "Some of these results are doubtful; see the notes after them.", "substrate": {"formula": "TbNiSb", "space_group": "F-43m", "lattice_lengths_A": [6.316, 6.316, 6.316], "face": "(110)", "cells_in_the_ending": 1, "outer_planes_before_relaxing": "TbNiSb, TbNiSb at 2.2 Å", "on_the_relaxed_bare_face": "each element's outermost atom lies at a depth of 0.0 Å for Sb, 0.1 Å for Tb and 0.3 Å for Ni", "hse06_gap_eV": 0.45, "r2scan_rvv10_gap_without_spin_orbit_coupling_eV": 0.43, "spin_orbit_coupling_included": true, "bare_ionisation_energy_eV": 3.85, "bare_electron_affinity_eV": 3.4}, "film": {"formula": "Sc2C", "space_group": "P-3m1", "lattice_lengths_A": [3.322, 3.322, 5.645], "face": "(01-11)", "cells_in_the_ending": 1, "outer_planes_before_relaxing": "ScC, Sc at 0.6 Å, ScC at 2.7 Å", "on_the_relaxed_bare_face": "each element's outermost atom lies at a depth of 0.0 Å for Sc and 0.2 Å for C", "note": "The lattice lengths are the unstrained crystal's, and the bare levels the strained film's.", "bare_work_function_eV": 3.19}, "fit": "4 cells of Sc₂C(01-11) on 3 of TbNiSb(110), with [10-1-1] along [1-1-2], in 84.6 Å² and 150 atoms; the film is strained by +4.8% and −4.1% in the plane and −0.1% along its normal", "values": {"electron_barrier_eV": 0.18, "hole_barrier_eV": 0.26, "work_of_separation_J_per_m2": 1.95, "shortest_distance_across_A": 1.94, "interface_dipole_eV": -0.39}, "standard_errors": {}, "definitions": {"electron_barrier_eV": "The substrate's conduction edge less the Fermi level.", "hole_barrier_eV": "The Fermi level less the substrate's valence edge.", "work_of_separation_J_per_m2": "The energy to part the interface into two relaxed slabs, with the film still strained.", "shortest_distance_across_A": "The shortest distance between an atom of the substrate and one of the film.", "interface_dipole_eV": "How far joining raises the film's levels against the substrate's, from where a common vacuum level puts them."}, "search": ["the learned potential PET-MAD, with D3's dispersion, relaxed 32 placings, and has a work of separation of 2.15 J/m² for this one", "TbNiSb ends, before relaxing and in one cell of its face, in TbNiSb, TbNiSb at 2.2 Å", "Sc₂C ends, before relaxing and in one cell of its face, in ScC, Sc at 0.6 Å, ScC at 2.7 Å", "the potential has no spin, and was given Y in place of Tb"], "other_endings": [], "bonding": "shortest distance across 1.94 Å (C–Ni, the film's atom first); contacts within 1.17 times their covalent radii and 0.7 Å of both atoms' shortest: C–Ni 1.2 per nm² at 1.94 Å, C–Sb 1.2 per nm² at 2.33 Å, Sc–Ni 5.9 per nm² at 2.49–3.42 Å, C–Tb 2.4 per nm² at 2.56–2.59 Å, Sc–Sb 3.5 per nm² at 2.91–3.14 Å, Sc–Tb 4.7 per nm² at 3.10–3.30 Å", "structure": {"cell_A": [[4.466, 6.316, 0.0], [-8.932, 6.316, 0.0], [0.0, 0.0, 46.08]], "symbols": "Tb Ni Sb Tb Ni Sb Tb Ni Sb Tb Ni Sb Tb Ni Sb Tb Ni Sb Tb Ni Sb Tb Ni Sb Tb Ni Sb Tb Ni Sb Tb Ni Sb Tb Ni Sb Tb Ni Sb Tb Ni Sb Tb Ni Sb Tb Ni Sb Tb Ni Sb Tb Ni Sb Tb Ni Sb Tb Ni Sb Tb Ni Sb Tb Ni Sb Tb Ni Sb Tb Ni Sb Tb Ni Sb Tb Ni Sb Tb Ni Sb Tb Ni Sb Tb Ni Sb Tb Ni Sb Sc C Sc Sc C Sc Sc C Sc Sc C Sc Sc C Sc Sc C Sc Sc C Sc Sc C Sc Sc C Sc Sc C Sc Sc C Sc Sc C Sc Sc C Sc Sc C Sc Sc C Sc Sc C Sc Sc C Sc Sc C Sc Sc C Sc Sc C Sc", "substrate_atoms": 90, "positions_from_the_learned_potential_A": [[-2.24, 9.52, 6.66], [-4.47, 7.83, 6.85], [-2.23, 6.38, 6.6], [-4.47, 6.31, 8.91], [-2.23, 11.03, 8.9], [-4.47, 9.49, 8.88], [-2.23, 9.47, 11.13], [-4.47, 7.89, 11.13], [-2.23, 6.32, 11.13], [-4.47, 6.32, 13.37], [-6.7, 4.74, 13.37], [-4.47, 9.47, 13.37], [-2.23, 9.47, 15.6], [-4.47, 7.89, 15.6], [-2.23, 6.32, 15.6], [-4.47, 6.32, 17.83], [-6.7, 4.74, 17.83], [-4.47, 9.47, 17.83], [-2.23, 9.47, 20.06], [-4.47, 7.89, 20.06], [-2.23, 6.32, 20.06], [-4.52, 6.32, 22.28], [-2.24, 11.03, 22.32], [-4.46, 9.48, 22.29], [-2.28, 9.53, 24.59], [-4.47, 7.85, 24.53], [-2.23, 6.41, 24.3], [-4.07, 6.02, 26.69], [-6.59, 4.79, 27.19], [-4.51, 9.53, 26.94], [2.23, 3.2, 6.66], [-0.0, 1.51, 6.85], [-6.7, 6.38, 6.6], [-4.47, 12.63, 8.91], [2.23, 4.71, 8.9], [-0.0, 3.17, 8.88], [-6.7, 9.47, 11.13], [0.0, 1.58, 11.13], [-6.7, 6.32, 11.13], [0.0, 0.0, 13.37], [2.23, 4.74, 13.37], [0.0, 3.16, 13.37], [2.23, 3.16, 15.6], [0.0, 1.58, 15.6], [-6.7, 6.32, 15.6], [0.0, 0.0, 17.83], [2.23, 4.74, 17.83], [0.0, 3.16, 17.83], [-6.7, 9.47, 20.06], [0.0, 1.58, 20.06], [-6.7, 6.32, 20.06], [-8.9, 6.32, 22.31], [2.25, 4.74, 22.27], [-0.02, 3.16, 22.31], [-6.67, 9.44, 24.47], [-0.0, 1.58, 24.52], [-6.67, 6.3, 24.66], [4.33, 6.39, 26.84], [2.18, 4.75, 26.5], [0.15, 3.1, 26.79], [-2.24, 3.2, 6.66], [-0.0, 7.83, 6.85], [2.23, 6.38, 6.6], [0.0, 6.31, 8.91], [-2.23, 4.71, 8.9], [-4.47, 3.17, 8.88], [-2.23, 3.16, 11.13], [0.0, 7.89, 11.13], [2.23, 6.32, 11.13], [0.0, 6.32, 13.37], [-2.23, 4.74, 13.37], [-0.0, 9.47, 13.37], [-2.23, 3.16, 15.6], [0.0, 7.89, 15.6], [2.23, 6.32, 15.6], [0.0, 6.32, 17.83], [-2.23, 4.74, 17.83], [-0.0, 9.47, 17.83], [-2.23, 3.16, 20.06], [0.0, 7.89, 20.06], [2.23, 6.32, 20.06], [0.03, 6.31, 22.23], [-2.25, 4.73, 22.26], [-4.46, 3.17, 22.32], [-2.22, 3.23, 24.64], [-0.0, 7.92, 24.43], [2.22, 6.36, 24.47], [-0.24, 6.08, 26.49], [-2.24, 3.57, 27.58], [-0.12, 9.17, 26.76], [-1.93, 4.03, 39.48], [2.89, 5.15, 39.22], [1.98, 3.08, 39.04], [2.95, 5.17, 36.99], [2.05, 3.07, 36.8], [0.04, 4.15, 36.56], [-6.72, 9.4, 34.57], [0.2, 4.19, 34.27], [-0.7, 2.14, 33.98], [0.37, 4.25, 32.01], [-0.51, 2.13, 31.79], [-4.77, 9.47, 31.51], [-0.39, 2.21, 29.55], [3.35, 6.4, 29.2], [2.31, 4.36, 28.97], [-3.05, 7.19, 39.48], [-2.69, 2.0, 39.22], [0.87, 6.24, 39.04], [-2.63, 2.01, 36.99], [0.93, 6.23, 36.8], [-1.07, 7.3, 36.56], [1.1, 6.24, 34.57], [-0.91, 7.35, 34.27], [-1.81, 5.29, 33.98], [-0.75, 7.4, 31.97], [-1.66, 5.34, 31.77], [3.08, 6.34, 31.48], [-1.6, 5.31, 29.51], [-2.45, 3.22, 29.49], [1.32, 7.48, 29.02], [-4.17, 10.34, 39.48], [-3.81, 5.15, 39.22], [-0.25, 9.39, 39.04], [-3.75, 5.17, 36.99], [-0.19, 9.39, 36.8], [-2.19, 10.46, 36.56], [-0.02, 9.4, 34.57], [-2.03, 10.51, 34.27], [-2.93, 8.45, 33.98], [-1.87, 10.55, 32.03], [-2.73, 8.47, 31.65], [-2.53, 3.2, 31.62], [-2.71, 8.41, 29.3], [-3.65, 6.37, 29.18], [-4.49, 4.26, 29.29], [-0.82, 0.87, 39.48], [-4.92, 8.31, 39.22], [-5.83, 6.24, 39.04], [-4.86, 8.33, 36.99], [-5.77, 6.23, 36.8], [-7.77, 7.3, 36.56], [-5.6, 6.24, 34.57], [-7.61, 7.35, 34.27], [-4.05, 11.61, 33.98], [-7.45, 7.37, 32.01], [-3.89, 11.57, 31.78], [-3.67, 6.4, 31.5], [-3.66, 11.48, 29.54], [-4.76, 9.43, 29.3], [-5.65, 7.37, 29.08]], "relaxed_positions_A": [[-2.24, 9.52, 6.66], [-4.47, 7.83, 6.85], [-2.23, 6.38, 6.6], [-4.47, 6.31, 8.91], [-2.23, 11.03, 8.9], [-4.47, 9.49, 8.88], [-2.23, 9.47, 11.13], [-4.47, 7.89, 11.13], [-2.23, 6.32, 11.13], [-4.47, 6.32, 13.37], [-6.7, 4.74, 13.37], [-4.47, 9.47, 13.37], [-2.23, 9.47, 15.6], [-4.47, 7.89, 15.6], [-2.23, 6.32, 15.6], [-4.47, 6.32, 17.83], [-6.7, 4.74, 17.83], [-4.47, 9.47, 17.83], [-2.23, 9.47, 20.06], [-4.47, 7.89, 20.06], [-2.23, 6.32, 20.06], [-4.52, 6.32, 22.29], [-2.24, 11.03, 22.32], [-4.45, 9.48, 22.3], [-2.27, 9.53, 24.6], [-4.46, 7.85, 24.54], [-2.23, 6.42, 24.28], [-4.03, 5.97, 26.72], [-6.56, 4.72, 27.25], [-4.48, 9.55, 26.97], [2.23, 3.2, 6.66], [-0.0, 1.51, 6.85], [-6.7, 6.38, 6.6], [-4.47, 12.63, 8.91], [2.23, 4.71, 8.9], [-0.0, 3.17, 8.88], [-6.7, 9.47, 11.13], [0.0, 1.58, 11.13], [-6.7, 6.32, 11.13], [0.0, 0.0, 13.37], [2.23, 4.74, 13.37], [0.0, 3.16, 13.37], [2.23, 3.16, 15.6], [0.0, 1.58, 15.6], [-6.7, 6.32, 15.6], [0.0, 0.0, 17.83], [2.23, 4.74, 17.83], [0.0, 3.16, 17.83], [-6.7, 9.47, 20.06], [0.0, 1.58, 20.06], [-6.7, 6.32, 20.06], [-8.9, 6.32, 22.32], [2.26, 4.73, 22.27], [-0.01, 3.16, 22.31], [-6.67, 9.46, 24.49], [0.01, 1.58, 24.52], [-6.66, 6.31, 24.68], [4.31, 6.38, 26.85], [2.15, 4.78, 26.54], [0.16, 3.07, 26.8], [-2.24, 3.2, 6.66], [-0.0, 7.83, 6.85], [2.23, 6.38, 6.6], [0.0, 6.31, 8.91], [-2.23, 4.71, 8.9], [-4.47, 3.17, 8.88], [-2.23, 3.16, 11.13], [0.0, 7.89, 11.13], [2.23, 6.32, 11.13], [0.0, 6.32, 13.37], [-2.23, 4.74, 13.37], [0.0, 9.47, 13.37], [-2.23, 3.16, 15.6], [0.0, 7.89, 15.6], [2.23, 6.32, 15.6], [0.0, 6.32, 17.83], [-2.23, 4.74, 17.83], [0.0, 9.47, 17.83], [-2.23, 3.16, 20.06], [0.0, 7.89, 20.06], [2.23, 6.32, 20.06], [0.03, 6.31, 22.23], [-2.24, 4.73, 22.26], [-4.46, 3.17, 22.31], [-2.21, 3.21, 24.64], [-0.0, 7.91, 24.41], [2.21, 6.36, 24.47], [-0.24, 6.05, 26.47], [-2.24, 3.56, 27.6], [-0.1, 9.12, 26.74], [-2.03, 3.99, 39.56], [2.8, 5.12, 39.3], [1.89, 3.04, 39.12], [2.86, 5.14, 37.07], [1.95, 3.04, 36.88], [-0.05, 4.11, 36.63], [-6.81, 9.37, 34.65], [0.11, 4.16, 34.35], [-0.79, 2.1, 34.06], [0.3, 4.23, 32.1], [-0.55, 2.11, 31.86], [-4.81, 9.46, 31.52], [-0.38, 2.23, 29.59], [3.38, 6.41, 29.27], [2.33, 4.39, 28.98], [-3.15, 7.15, 39.56], [-2.78, 1.96, 39.3], [0.77, 6.2, 39.12], [-2.72, 1.98, 37.07], [0.84, 6.2, 36.88], [-1.17, 7.27, 36.63], [1.0, 6.21, 34.65], [-1.01, 7.31, 34.35], [-1.91, 5.26, 34.06], [-0.82, 7.38, 32.05], [-1.71, 5.31, 31.83], [3.06, 6.35, 31.52], [-1.59, 5.3, 29.54], [-2.43, 3.22, 29.5], [1.38, 7.47, 28.95], [-4.26, 10.31, 39.56], [-3.9, 5.12, 39.3], [-0.34, 9.36, 39.12], [-3.84, 5.14, 37.07], [-0.28, 9.36, 36.88], [-2.28, 10.43, 36.63], [-0.11, 9.37, 34.65], [-2.12, 10.47, 34.35], [-3.02, 8.42, 34.06], [-1.93, 10.51, 32.11], [-2.82, 8.44, 31.73], [-2.57, 3.18, 31.63], [-2.7, 8.42, 29.36], [-3.64, 6.38, 29.21], [-4.47, 4.25, 29.26], [-0.91, 0.84, 39.56], [-5.02, 8.28, 39.3], [-5.93, 6.2, 39.12], [-4.96, 8.3, 37.07], [-5.86, 6.2, 36.88], [-7.87, 7.27, 36.63], [-5.69, 6.21, 34.65], [-7.71, 7.31, 34.35], [-4.14, 11.58, 34.06], [-7.51, 7.36, 32.1], [-3.93, 11.55, 31.83], [-3.71, 6.37, 31.53], [-3.65, 11.52, 29.59], [-4.75, 9.45, 29.28], [-5.63, 7.39, 29.04]], "largest_force_eV_per_A": 0.051}, "notes_on_the_results": {"warnings": ["The joined cell has rearranged, moving an atom of Ni in TbNiSb by 1.4 Å, and another search could end elsewhere."]}, "run_times": ["structure search with the learned potential PET-MAD and D3 (150 atoms): 177 s on 16 vCPUs (AMD EPYC).", "r²SCAN+rVV10 potentials and edges of a bulk crystal in our DFT code (3 atoms): 6 s on 16 vCPUs (AMD EPYC).", "HSE06 band edges of a bulk crystal in our DFT code (3 atoms): 18 s on 16 vCPUs (AMD EPYC).", "r²SCAN+rVV10 relaxation of a slab in our DFT code, 3 runs (60 to 150 atoms): 60 to 484 s each on 16 vCPUs (Intel Xeon).", "r²SCAN+rVV10 single point of a slab in our DFT code, 3 runs (60 to 150 atoms): 115 to 634 s each on 16 vCPUs (Intel Xeon)."]}